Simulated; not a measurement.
{"formula": "Rb3GdSb2O6", "space_group": "P-3m1", "property": "band gap", "method": {"name": "HSE06, without phonons or spin–orbit coupling, but for the values that name the coupling", "program": "dft", "known_error": "In our tests on 31 oxides and halides of Zn, Cd, Ga, In, Ge, Sn or Sb, HSE06's gap was nearly always narrower than the measured one, by 0.55 eV on average."}, "notes": ["The least direct gap is taken within one spin.", "That is with the moments along c, and is only an estimate, since a magnet's band edges may be other states in the two methods.", "The remaining notes are on the crystal's structure and ground state.", "r²SCAN can choose the wrong magnetic order, or give one to a crystal that really has none."], "caution": "The crystal's structure or ground state is in some doubt; see the notes after the results.", "structure": {"cell": {"a": 6.168, "c": 7.47}, "sites": [["Rb", "1a", 0, 0, 0], ["Rb", "2d", "1/3", "2/3", 0.3442], ["Gd", "1b", 0, 0, 0.5], ["Sb", "2d", "1/3", "2/3", 0.8067], ["O", "6i", 0.1741, 0.8259, 0.6828]], "relaxed_in": "r²SCAN", "starting_structure": "a guess, made by putting other elements into another crystal's structure, and relaxing or resizing it with learned potentials"}, "values": {"band_gap_eV": 3.78, "gap_type": "indirect", "valence_top_at": "Γ", "conduction_bottom_at": "K", "least_direct_gap_eV": 4.11, "least_direct_gap_at": "Γ", "band_gap_with_spin_orbit_eV": 3.77}, "ground_state": {"method": "r²SCAN", "program": "dft", "energy_above_hull_meV_per_atom": 0, "band_gap_eV": 3.09, "band_gap_with_spin_orbit_eV": 3.08, "magnetic_order": "ferromagnetic", "kind_of_order_is_decided_in_this_method": false}, "notes_on_the_results": {"notes": ["Both edges belong to the majority spin.", "The gap with spin–orbit coupling is HSE06's, less the 0.01 eV that the coupling takes from the gap in r²SCAN on this structure.", "The remaining notes are on the crystal's structure and ground state.", "The magnetic order is undecided, since the lowest states are too close to rank with confidence.", "The gap depends on the order: in r²SCAN and on the same k-points, another state, with opposed spins and no net moment, has a gap that is 0.10 eV wider."]}, "run_times": {"this_property": ["HSE06 single point with band energies (12 atoms, 18 k-points, bands at 2 k-points, spin-polarised): 23 s on 16 vCPUs (Intel Xeon)."]}}